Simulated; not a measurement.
{"property": "nucleation of a metal on a surface: a small cluster, flat against heaped", "metal": "W", "atoms": 3, "substrate": "monolayer MoSe₂", "series": ["W clusters on monolayer MoSe₂, by the number of atoms", "Clusters of 3 atoms on monolayer MoSe₂, by the metal", "Clusters of 3 W atoms, by the substrate"], "slab": "It's one free-standing layer. Its cell has 48 atoms.", "method": "Plane-wave PAW DFT in our DFT code, with a dipole correction, a 2×2 k-mesh and 0.03 eV of Gaussian smearing, from which the energies are extrapolated to none. r²SCAN+rVV10 (cutoff 450 eV) chose the structures. PBEsol (420 eV) and rev-vdW-DF2 (420 eV) relaxed those again wherever they give a value, with no wider search. Each of these has its own lattice constant. In our DFT code each final energy had a search for lower electronic states with collinear spins, which doesn't try every magnetic order. There is no spin–orbit, zero-point or thermal term, and no vibrations were calculated. The free atom is in each method's lowest state, which needn't be the real atom's.", "search": "The learned potentials PET-MAD-S v1.6.0 and PET-OMat-S v1.0.0 (with D3) and a third one relaxed 370 random, grown and altered starts, and any that split or came within 4.3 Å of its periodic image was dropped. r²SCAN+rVV10 at 450 eV on a 1×1 k-mesh shifted off Γ began to relax 17 of their low structures, and went on with 9, of which 5 had the full settings. A potential also chose some of the relaxations' steps, but every structure here ends on DFT's own forces (at most 0.06 eV/Å, or 0.08 in the other relaxed methods).", "definitions": "A cluster is heaped if an atom sits on top of others, or stands over 1.2 Å above one and clearly further from the slab, so an upright one counts. Any other is called flat, and can be tilted, puckered or even three-dimensional. Either may be a saddle. One under which a bond of the slab has parted counts apart, as reacted. Reactions, alloying and defects weren't searched for. But for their difference, the energies are of the lower of flat and heaped, and a positive binding is a gain.", "known_errors": "This method missed our own marks against measurements. In r²SCAN+rVV10, dimers' binding on metals had a median error of 47% (0.09 eV; always guessing the measured median gives 34%), too strong in 6 of 14, with the right sign in 10 of 11 changes over 0.1 eV. Lone atoms' binding, nearly all on metals, had a median error of 26% (0.53 eV; always guessing the measured median gives 15%), too strong in 21 of 26, with the right sign in 48 of 62 changes over 0.1 eV. Whether the flat cluster of six is the lower gave the observed wetting in 50 of 59 pairs, and wrongly said 'wets' in 9 and 'does not wet' in 0, while guessing that metals alone are wetted gets 50. No nitride, silica or passivated face was among these. A search of twice the effort from another seed, on 25 random pairs of this sort, ended over 0.1 eV lower for 8 of 129 structures and as much higher for 1 (by at most 1.2 eV, or 11% of that one's binding against free atoms). It found 6 forms that the first hadn't, and missed 3. With a denser mesh (and a metal one layer thicker) or a wider sheet, the binding per atom of 12 clusters of four against free atoms moved by at most 0.09 eV (2%). Heaped less flat moved by at most 0.11 eV (10% of its mean size), but for one case whose new search missed the lowest heap, by 2.0 eV.", "doubts": ["Some of these results are doubtful; see the notes after them."], "note": "Its flat form's atoms differ in height by 1.0 Å, so that form isn't a level layer.", "energies_eV": {"heaped less flat, for the whole cluster (positive if flat is lower)": {"r²SCAN+rVV10": 0.07, "PBEsol": 0.14, "rev-vdW-DF2": 0.08}, "binding per atom, against lone adatoms": {"r²SCAN+rVV10": 2.11}, "binding of the last atom, against a lone adatom": {"r²SCAN+rVV10": 3.8}, "energy per atom over the bulk metal": {"r²SCAN+rVV10": 4.66, "PBEsol": 4.51, "rev-vdW-DF2": 4.33}, "binding per atom, against free atoms": {"r²SCAN+rVV10": 3.69, "PBEsol": 4.63, "rev-vdW-DF2": 4.4}}, "agreement_on_the_sign": {"heaped less flat, for the whole cluster (positive if flat is lower)": "all 3 methods agree", "binding per atom, against lone adatoms": "all 3 methods agree"}, "reacted_over_the_lowest_intact_in_r²SCAN+rVV10_eV": -2.13, "structures_in_r²SCAN+rVV10": {"surface_cell_ang": [[13.22, 0.0], [6.61, 11.44]], "flat": {"shape": "planar", "raised_atoms": 0, "distances_between_neighbours_ang": [2.2, 2.41, 2.48], "each_atom's_nearest_in_the_slab_ang": ["Se 2.57", "Se 2.47, Se 2.48, Se 2.58", "Se 2.62, Se 2.97"], "heights_over_the_clean_slab's_highest_atom_but_H_ang": [2.58, 1.54, 2.24], "largest_move_of_a_slab_atom_but_H_ang": 0.24, "bader_charge_e": 1.03, "atoms'_Hirshfeld_moments_muB": [0.4, 0.5, -0.8], "moment_of_the_cell_muB": 0.0, "highest_filled_and_lowest_empty_level_on_the_mesh_from_the_vacuum_eV": [-4.32, -3.9], "binding_within_the_cluster_lifted_off_and_frozen_eV": 7.75, "binding_of_that_frozen_cluster_to_the_slab_eV": 3.32, "distance_to_its_periodic_image_ang": 11.0, "atoms_from_its_middle_ang": ["W 0.80 0.91 0.46", "W -1.29 0.33 -0.58", "W 0.49 -1.24 0.12"], "nearest_slab_atoms_ang": ["Se 0.35 1.50 -2.00", "Se -1.47 -1.65 -2.06", "Se -3.15 1.36 -2.05", "Se 1.87 -1.52 -2.09", "Mo -1.44 0.35 -3.71"]}, "heaped": {"shape": "planar", "raised_atoms": 1, "distances_between_neighbours_ang": [2.2, 2.41, 2.43], "each_atom's_nearest_in_the_slab_ang": ["Se 2.76, Se 2.80", "Se 3.61", "Se 2.47, Se 2.50, Se 2.62"], "heights_over_the_clean_slab's_highest_atom_but_H_ang": [2.27, 3.52, 1.59], "largest_move_of_a_slab_atom_but_H_ang": 0.17, "bader_charge_e": 0.87, "atoms'_Hirshfeld_moments_muB": [0.6, -1.0, -0.7], "moment_of_the_cell_muB": -2.0, "highest_filled_and_lowest_empty_level_on_the_mesh_from_the_vacuum_eV": [-4.14, -3.66], "binding_within_the_cluster_lifted_off_and_frozen_eV": 7.82, "binding_of_that_frozen_cluster_to_the_slab_eV": 3.18, "distance_to_its_periodic_image_ang": 11.0, "atoms_from_its_middle_ang": ["W -0.81 1.01 -0.19", "W 0.78 0.13 1.06", "W 0.03 -1.14 -0.87"], "nearest_slab_atoms_ang": ["Se 1.80 -0.32 -2.38", "Se -1.76 -0.33 -2.41", "Se 0.00 -3.29 -2.38", "Se 0.00 2.48 -2.42", "Mo 0.01 -1.31 -4.06"]}, "reacted": {"shape": "planar", "distances_between_neighbours_ang": [2.43, 2.51], "each_atom's_nearest_in_the_slab_ang": ["Mo 2.48, Mo 2.55, Se 2.61, Se 2.65, Se 2.75, Mo 2.84", "Se 2.39, Se 2.41, Se 2.55, Se 2.55", "Se 2.46, Se 2.49, Se 2.60, Mo 2.68, Mo 2.70"], "heights_over_the_clean_slab's_highest_atom_but_H_ang": [-0.36, 1.11, 0.5], "slab_bonds_parted": {"Mo–Se": 3}, "largest_move_of_a_slab_atom_but_H_ang": 2.45, "bader_charge_e": 1.93, "atoms'_Hirshfeld_moments_muB": [0.0, 0.0, 0.0], "moment_of_the_cell_muB": 0.0, "highest_filled_and_lowest_empty_level_on_the_mesh_from_the_vacuum_eV": [-4.35, -4.06], "distance_to_its_periodic_image_ang": 9.3, "atoms_from_its_middle_ang": ["W 0.45 0.06 -0.78", "W 0.41 -1.98 0.70", "W -0.86 1.92 0.08"], "nearest_slab_atoms_ang": ["Se -1.76 -1.44 -0.13", "Se 2.53 -1.53 -0.36", "Se -3.27 1.49 -0.19", "Mo 2.42 0.24 -2.26", "Se -1.37 4.33 -0.30", "Mo -1.74 0.50 -2.00", "Se 0.22 0.31 1.81", "Se 0.39 -4.31 -0.33", "Mo 0.29 3.24 -1.97", "Mo 0.60 -2.47 -2.07", "Se 0.33 1.18 -3.40", "Mo -2.98 3.23 -2.06"]}}, "lone_adatom": {"binding_against_the_free_atom_eV": {"r²SCAN+rVV10": 1.58}, "in_r²SCAN+rVV10": {"each_atom's_nearest_in_the_slab_ang": ["Se 2.51, Se 2.51, Se 2.51"], "heights_over_the_clean_slab's_highest_atom_but_H_ang": [1.57], "largest_move_of_a_slab_atom_but_H_ang": 0.14, "bader_charge_e": 0.54, "atoms'_Hirshfeld_moments_muB": [3.9], "moment_of_the_cell_muB": 6.0, "highest_filled_and_lowest_empty_level_on_the_mesh_from_the_vacuum_eV": [-4.77, -4.05]}}, "free_atom's_unpaired_electrons": {"r²SCAN+rVV10": 6.0, "PBEsol": 6.0, "rev-vdW-DF2": 6.0, "HSE06+D3(BJ)": 6.0, "r²SCAN+rVV10 in VASP": 6.0}, "bulk_metal_cohesive_energy_eV": {"r²SCAN+rVV10": 8.35, "PBEsol": 9.14, "rev-vdW-DF2": 8.73}, "clean_slab_in_r²SCAN+rVV10": {"band_edges_from_the_vacuum_on_a_3x3_mesh_through_Gamma_eV": [-5.58, -4.01]}, "other_runs": "Those of the lone adatom, the clean slab and the other references are in this pair's record of two atoms, and each smaller cluster's in its own.", "notes_on_the_results": {"doubts": ["With 1, 2 and 3 W a reacted structure lies lower in r²SCAN+rVV10, so the intact ones that the energies use are only metastable."]}, "run_times": ["relaxations with a learned potential, and not DFT, 4 runs (51 atoms): 1 to 11 s each on one shared H100.", "search for a cluster's structures on the learned potential PET-MAD-S v1.6.0 (51 atoms): 155 s on 8 vCPUs (Intel Xeon).", "search for a cluster's structures on the learned potential PET-OMat-S v1.0.0 (51 atoms): 472 s on 8 vCPUs (AMD EPYC).", "r²SCAN+rVV10 points of a first look at a cluster, in our DFT code, 6 runs (51 atoms): 263 to 1,271 s each on 8 vCPUs (AMD EPYC, Intel Xeon).", "r²SCAN+rVV10 points of a first look at a cluster (first steps chosen on PET-MAD-S v1.6.0, corrected to them), in our DFT code, 4 runs (51 atoms): 275 to 1,435 s each on 8 vCPUs (AMD EPYC, Intel Xeon).", "r²SCAN+rVV10 points of a first look at a cluster (first steps chosen on PET-OMat-S v1.0.0, corrected to them), in our DFT code, 7 runs (51 atoms): 208 to 3,045 s each on 8 vCPUs (AMD EPYC, Intel Xeon).", "r²SCAN+rVV10 points that relax a cluster (first steps chosen on PET-MAD-S v1.6.0, corrected to them), in our DFT code, 2 runs (51 atoms): 183 to 1,395 s each on 8 vCPUs (Intel Xeon).", "r²SCAN+rVV10 points that relax a cluster (first steps chosen on PET-OMat-S v1.0.0, corrected to them), in our DFT code, 3 runs (51 atoms): 397 to 942 s each on 8 vCPUs (Intel Xeon).", "r²SCAN+rVV10 points that relax a cluster, in our DFT code, 4 runs (51 atoms): 324 to 628 s each on 8 vCPUs (Intel Xeon).", "r²SCAN+rVV10 points that relax a cluster, with the search for lower states (first steps chosen on PET-MAD-S v1.6.0, corrected to them), in our DFT code, 2 runs (51 atoms): 3,000 to 4,003 s each on 16 vCPUs (Intel Xeon).", "r²SCAN+rVV10 points that relax a cluster, with the search for lower states (first steps chosen on PET-OMat-S v1.0.0, corrected to them), in our DFT code, 2 runs (51 atoms): 1,128 to 2,217 s each on 16 vCPUs (AMD EPYC, Intel Xeon 6975P-C).", "r²SCAN+rVV10 points that relax a cluster, with the search for lower states, in our DFT code (51 atoms): 1,466 s on 16 vCPUs (Intel Xeon).", "PBEsol points that relax a cluster, with the search for lower states (first steps chosen on PET-MAD-S v1.6.0, corrected to them), in our DFT code, 2 runs (51 atoms): 228 to 498 s each on 16 vCPUs (Intel Xeon).", "rev-vdW-DF2 points that relax a cluster, with the search for lower states (first steps chosen on PET-MAD-S v1.6.0, corrected to them), in our DFT code, 2 runs (51 atoms): 320 to 722 s each on 16 vCPUs (AMD EPYC, Intel Xeon).", "r²SCAN+rVV10 single points of a cluster lifted off its slab, with the search for lower states, in our DFT code, 2 runs (3 atoms): 229 to 304 s each on 8 vCPUs (Intel Xeon)."]}